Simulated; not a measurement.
{"capacitor": "A film of polar (Pca2₁) Hf₀.₅Zr₀.₅O₂ (001), 8 cation planes thick, at the polar bulk's lattice, between RuAl(110) electrodes, polarised upwards, with one O vacancy in the outermost layer at the bottom face", "model": "It's a periodic stack at 0 K, which starts as one domain with abrupt, coherent interfaces, though the search may move their outermost anions. One slab of the electrode joins the film's top to the next image's bottom, which shorts the capacitor. The cell's area is 79.2 Å², each plane has 6 of the film's cations, and the electrodes are strained onto it. The alloy is one ordered arrangement, with the same composition in every layer, so its gap can differ from a random alloy's. Unless a change is named, the film starts stoichiometric, with each face ending in half of a plane of O, one for each outermost cation. Polarisation is counted from the cubic fluorite's, with every O kept between its two planes of cations.", "method": "Plane-wave PAW DFT in VASP 6.6.1 at 520 eV, with 2 irreducible k-points, Gaussian smearing of 0.15 eV and no spin. For each face the learned potential PET-MAD proposed structures, from a basin-hopping search of the registry and the outermost atoms' places, at one orientation of the electrode. Where it found several low ones, they were ranked by three DFT steps each, in a film of 6 cation planes whose middle was held as in the bulk. The whole stack's atoms and its third cell vector were then relaxed in r²SCAN+rVV10, with PET-MAD proposing the steps. Every other method is a single point on that structure. In that relaxed stack PET-MAD tried 18 anions to take. After three DFT steps its best starts had 0.03 eV, 0.00 eV, 2.50 eV (from the unrelaxed site), 0.03 eV, 0.00 eV and 0.03 eV over the one that was relaxed in r²SCAN+rVV10, as a neutral cell. The defect repeats every 79 Å² (1.3×10¹⁴ cm⁻²), with its nearest image 5.2 Å away. A defect can trade electrons with the electrodes, and a charged one is then a sheet of charge, which can cost more than a dilute one would. The O goes to O₂ at 0 K, with no zero-point energy or correction of the molecule's binding. Where atoms took each other's sites, the defect is given where it ended. The emptied site is carried with the cation planes beside it. The bands' shifts are those of the electrostatic potential at the cations. A barrier is the distance from the Fermi level to the film's band edge, extrapolated to its outermost cations along the straight line of the electrostatic potential at its middle's atoms, whose slope is the field. In a polar (001) fluorite that line is fitted with a tail from each face, which falls to 31% a plane, so its field is the one that the middle would have without the faces' distortions. r²SCAN+rVV10's edges are those of a crystal that repeats the film's middle, on a Γ-centred mesh and without spin–orbit coupling. A layer's offset is null where it lacks a fifth or more of the bulk's anions. The outermost layer has the O on both sides of the outermost cations.", "known_errors": "These energies have no measured values to be checked against. Faces of nearly the same energy can have very different barriers, and the search can miss a lower one. Between HfO₂, Hf₀.₅Zr₀.₅O₂ and ZrO₂ on one electrode, beyond the usual shift between those films, 30% of the barriers differed by over 0.25 eV (14% of their mean), and the worst by 2.5 eV, which can reverse the change on switching. So such a difference may come from the face that was found, and not from the film or electrode.", "numerical_checks": "The relaxation took 4 DFT points, and left a largest force of 0.019 eV/Å. A single point with spin, repeated with a tighter tolerance as it hadn't settled, ended with moments of up to 0.24 µB, on Ru, and an energy 0.005 eV a cell lower.", "the_film's_bulk": {"lattice": "stress-free", "atoms_in_its_cell": 12, "that_cell's_r²SCAN+rVV10_edges_A": [5.245, 5.035, 5.057], "angles_deg": [90.0, 90.0, 90.0], "gaps_eV": {"r²SCAN+rVV10": 4.59, "PBEsol": 4.03, "LDA": 3.97, "RPBE": 4.14, "TASK": 5.33, "HSE06": 5.75}, "the_polar_phase's_r²SCAN+rVV10_polarisation_across_the_film_uC_per_cm2": 54.7, "its_PBEsol_optical_permittivity": 5.22}, "the_electrodes": {"crystal": "CsCl-type RuAl", "face": "RuAl(110)", "r²SCAN+rVV10_bulk_a_b_c_A": [2.981, 2.981, 2.981], "principal_strains_to_fit_the_film_percent": [3.4, 1.6], "atomic_planes": 5, "atoms_in_its_first_plane": {"Al": 6, "Ru": 6}}, "energy_to_make_it_eV": {"r²SCAN+rVV10": 3.94, "PBEsol": 3.64, "LDA": 4.06, "RPBE": 3.18, "the_methods_agree_in_sign": "yes", "PBEsol_on_a_finer_k-mesh": 3.61, "r²SCAN+rVV10_with_spin": 3.96}, "without_the_defect": {"outcome": "It stays polar, with 100% of the bulk's polarisation across its middle.", "r²SCAN+rVV10_barriers_at_the_bottom_and_top_eV": {"for_electrons": [1.64, 1.68], "for_holes": [2.98, 2.94]}, "r²SCAN+rVV10_upward_field_MV_per_cm": 0.2}, "r²SCAN+rVV10_surroundings": {"the_emptied_site": {"height_above_the_bottom_cation_plane_A": -1.18, "its_nearest_atoms_before_A": "Al 1.87; Hf 2.16; Zr 2.20; Ru 2.21; O 2.49; Al 2.69; O 2.70; O 2.75", "and_after_A": "Al 1.87; Ru 2.18; O 2.23; Zr 2.25; Hf 2.31; Al 2.53; O 2.57; O 2.90"}, "electrons_that_the_electrode's_own_atoms_gain_at_the_bottom_and_top_by_Bader": [1.1, 0.0], "cation_planes_from_the_bottom": {"height_A": [0.0, 2.5, 5.03, 7.56, 10.09, 12.61, 15.14, 17.55], "cations'_offset_above_their_layer's_anions_A": [null, 0.28, 0.29, 0.29, 0.3, 0.3, 0.31, null], "that_offset_in_the_bulk_A": [0.29, 0.29, 0.29, 0.29, 0.29, 0.29, 0.29, 0.29], "states_at_the_Fermi_level_per_eV_and_cation": [0.07, 0.0035, 0.00026, 1.9e-05, 3.6e-05, 0.00042, 0.0046, 0.089], "cations'_mean_Bader_charge_e": [2.45, 2.67, 2.67, 2.67, 2.67, 2.67, 2.66, 2.34], "that_offset_without_the_defect_A": [null, 0.28, 0.29, 0.29, 0.29, 0.29, 0.3, null], "the_defect's_shift_of_the_bands_against_the_Fermi_level_eV": [0.03, -0.07, -0.06, -0.05, -0.04, -0.03, -0.02, -0.01]}}, "r²SCAN+rVV10_structure": {"formula": "O95Hf24Zr24Al30Ru30", "cell_A": [[5.245, 0.0, 0.0], [0.005, 15.105, 0.0], [-2.28, 1.708, 30.889]], "only_these_atoms_are_printed": "those within 4.5 Å of the defect", "the_emptied_site_x_y_z_A": [1.54, 9.29, -1.18], "atoms_x_y_z_A": "Al 3.47 9.14 -4.77; Al 1.74 6.63 -4.68; Ru 2.64 11.67 -4.68; Ru 0.82 9.10 -4.63; Ru 0.71 5.28 -2.69; Al 1.61 10.42 -2.67; Ru 1.10 12.87 -2.65; Ru 2.61 8.03 -2.60; Ru 4.23 10.39 -2.60; Al 0.14 7.71 -2.57; O 4.34 8.53 -1.32; Zr 2.51 7.62 -0.02; Zr 2.39 12.70 -0.01; Hf 4.99 10.11 0.00; O 0.81 6.63 0.68; O 3.31 11.06 0.68; O 3.53 6.04 0.73; O 0.69 11.72 0.74; O 1.35 9.08 1.03; O 3.98 8.70 1.23; Hf 0.14 7.64 2.42; Zr 2.72 10.01 2.49"}, "run_times": ["r²SCAN+rVV10 relaxation of the film's bulk crystal in VASP (12 atoms): 974 s on 32 vCPUs (AMD EPYC).", "r²SCAN+rVV10, PBEsol, LDA, RPBE, TASK band edges of the film's bulk crystal in VASP (12 atoms): 110 s on 32 vCPUs (AMD EPYC).", "HSE06 band edges of the film's bulk crystal in VASP (12 atoms): 2,856 s on 32 vCPUs (AMD EPYC).", "r²SCAN+rVV10 Berry phases and PBEsol optical permittivity of the film's bulk crystal in VASP (12 atoms): 1,084 s on 32 vCPUs (AMD EPYC).", "r²SCAN+rVV10 relaxation of an electrode's bulk crystal in VASP (2 atoms): 301 s on 16 vCPUs (AMD EPYC).", "r²SCAN+rVV10 relaxation and single points of a molecule in VASP (2 atoms): 313 s on 16 vCPUs (AMD EPYC).", "search for an interface's structure with the learned potential PET-MAD, 2 runs (132 atoms): 756 to 844 s each on 32 vCPUs (AMD EPYC).", "first relaxation of a capacitor with the learned potential PET-MAD, 8 runs (168 to 204 atoms): 17 to 46 s each on 8 vCPUs (AMD EPYC, Intel Xeon).", "r²SCAN+rVV10 relaxation of a capacitor in VASP, with steps from PET-MAD, 14 runs (168 to 204 atoms): 1,866 to 5,950 s each on 32 vCPUs (AMD EPYC).", "search for a defect's site with the learned potential PET-MAD, 3 runs (204 atoms): 91 to 154 s each on 32 vCPUs (AMD EPYC, Intel Xeon).", "r²SCAN+rVV10 single point of a capacitor in VASP, with Bader charges by critic2, 2 runs (203 to 204 atoms): 1,196 to 1,305 s each on 32 vCPUs (Intel Xeon).", "PBEsol, LDA, RPBE single points of a capacitor in VASP, 2 runs (203 to 204 atoms): 964 to 1,977 s each on 32 vCPUs (AMD EPYC, Intel Xeon).", "PBEsol single point of a capacitor in VASP, 2 runs (203 to 204 atoms): 1,155 to 1,182 s each on 32 vCPUs (AMD EPYC, Intel Xeon).", "r²SCAN+rVV10 single point of a capacitor with spin in VASP, 2 runs (203 to 204 atoms): 3,271 to 3,827 s each on 32 vCPUs (AMD EPYC).", "tighter r²SCAN+rVV10 single point of a capacitor with spin in VASP (203 atoms): 4,720 s on 32 vCPUs (AMD EPYC).", "TASK single point of a capacitor in VASP (204 atoms): 1,861 s on 32 vCPUs (AMD EPYC).", "r²SCAN+rVV10 band edges and Berry phase of a crystal that repeats the film's middle in VASP (12 atoms): 102 s on 32 vCPUs (AMD EPYC)."]}